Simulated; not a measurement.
{"series": "Local modes of O_C–H_i(+1) across hosts", "what_changes": "the host", "about": "These values are gathered from the members' own records, and the series may have further members that aren't given here. A pair of members is compared in the methods that have both. The methods disagree on it if two put it in opposite orders, each by more than any stated margin, and it's otherwise too close to tell if one is within that margin. Signs are counted likewise. A percentage is null where the mean size is within the margin. Agreement between methods doesn't show that they're right.", "quantities": [{"quantity": "the harmonic wavenumber of the highest local vibrational mode of the defect's light atoms and their neighbours, in cm⁻¹", "methods_and_checks": ["Plane-wave PAW DFT in VASP, by finite displacements, in cells of 64 to 224 sites. Each method relaxes the defect itself, on one fixed lattice. A mode counts as local only outside the host's phonon bands, so a defect with none may still vibrate faster than one whose mode lies in a gap between them. Another method's value is for the mode that is highest in r²SCAN, though it may not be that method's own highest. It's r²SCAN's value times their ratio, which may be from a smaller cell or fewer k-points. A small v is a vacancy. For modes of H, r²SCAN passed a check against 43 measured lines, mostly stretches, in Si, Ge, III–V and II–VI compounds and oxides. Taking the anharmonic fundamental where one is given, it was 3.3% off on average and 12% at worst, and its changes between defects in one host were 15% off, with the right sign in all 61 that were over 3%. Ten of those stretches have only a harmonic value, which was 5% too high on average. With the same anharmonic shifts, HSE06 was about 4% off (mostly too high), PBEsol 6% (mostly too low) and RPBE 3%."], "members": [{"member": "3C-SiC", "note": "In r²SCAN it lies 91% above the host's phonon bands. The light atom with the largest share is H (97%), which is nearest to Si at 1.62 Å and Si at 1.62 Å.", "r²SCAN": 1848.0, "HSE06": 1842.0, "PBEsol": 1885.0, "RPBE": 1880.0}, {"member": "4H-SiC", "note": "In r²SCAN it lies 131% above the host's phonon bands. The light atom with the largest share is H (97%), which is nearest to Si at 1.49 Å and Si at 1.77 Å. Its form may be metastable in r²SCAN.", "r²SCAN": 2210.0, "HSE06": 2275.0, "PBEsol": 2091.0, "RPBE": 2081.0}], "agreement": {"margin": 10.0, "all methods": {"on_each_member's_sign": {"agree": 2, "disagree": 0}, "on_each_pair's_order": {"agree": 1, "disagree": 0}}, "HSE06 against r²SCAN": {"on_each_member's_sign": {"agree": 2, "disagree": 0}, "on_each_pair's_order": {"agree": 1, "disagree": 0}, "mean_difference": 29.5, "mean_absolute_difference_as_percent_of_the_mean_size": 1.7, "mean_absolute_difference_in_changes_between_members_as_percent_of_their_mean_size": 19.6}, "PBEsol against r²SCAN": {"on_each_member's_sign": {"agree": 2, "disagree": 0}, "on_each_pair's_order": {"agree": 1, "disagree": 0}, "mean_difference": -41.0, "mean_absolute_difference_as_percent_of_the_mean_size": 3.8, "mean_absolute_difference_in_changes_between_members_as_percent_of_their_mean_size": 43.1}, "RPBE against r²SCAN": {"on_each_member's_sign": {"agree": 2, "disagree": 0}, "on_each_pair's_order": {"agree": 1, "disagree": 0}, "mean_difference": -48.5, "mean_absolute_difference_as_percent_of_the_mean_size": 4.0, "mean_absolute_difference_in_changes_between_members_as_percent_of_their_mean_size": 44.5}}}]}